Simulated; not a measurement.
{"formula": "Ta7Mn6", "space_group": "R-3m", "property": "magnetic ground state among collinear orders", "method": {"name": "r²SCAN", "program": "dft", "known_error": "On metals of V to Ni other than oxides and halides in our tests, it told rightly whether a magnet has a net moment or is an antiferromagnet in 82 of 96, made strong magnets' net moments 14% too large on average, and gave moments to 13 of 22 that have no magnetic order. Its competing phases and elements may have used any of our builds. Put on one zero, their energies agreed within 0.13 meV per atom in nine of ten, but about one magnetic run in fifty ended in another state."}, "notes": ["The moments are spins alone, and a site's is that within a sphere whose radius is about 0.4 of its atom's shortest bond.", "A label such as Ta2 counts that element's sites, in the structure's order.", "The values with spin–orbit coupling rest on a further run, with no atom moved and the spins started along c. All the others leave it out.", "Plain r²SCAN's moments in the antiferromagnetic metals that we tested were about right where the measured ones are large, but 1 to 2 μB too high where those are about 2 μB or less. Plain r²SCAN also gives moments, small or large, to many metals that have no magnetic order."], "caution": "Some of these results are doubtful; see the notes after them.", "structure": {"cell": {"a": 4.998, "c": 27.702}, "sites": [["Ta", "3a", 0, 0, 0], ["Ta", "6c", 0, 0, 0.1632], ["Ta", "6c", 0, 0, 0.3522], ["Ta", "6c", 0, 0, 0.4535], ["Mn", "18h", 0.1626, 0.8374, 0.7438]], "relaxed_in": "r²SCAN", "starting_structure": "a guess, made by putting other elements into another crystal's structure, and relaxing or resizing it with learned potentials"}, "values": {"magnetic_order": "antiferromagnetic", "kind_of_order_is_decided_in_this_method": true, "net_moment_μB_per_formula_unit": 0.0, "site_moments_μB": {"Ta2": [0.25, -0.25], "Ta4": [0.07, -0.07], "Mn": [2.55, -2.55]}, "with_spin_orbit": {"sizes_of_spin_moments_μB": {"Ta": {"from": 0.0, "to": 0.24}, "Mn": 2.54}}, "without_it_on_the_same_k_points": {"sizes_of_spin_moments_μB": {"Ta": {"from": 0.0, "to": 0.25}, "Mn": 2.54}}, "list_of_orders": [{"order": "the ground state's order (spins opposed in 2/3 of the Mn–Mn pairs at 2.47 Å, 7/9 at 4.36 Å and 1/3 at 4.85 Å)", "energy_meV_per_magnetic_atom": -4.9}, {"order": "parallel spins", "energy_meV_per_magnetic_atom": 0}, {"order": "spins opposed in 2/3 of the Mn–Mn pairs at 2.47 Å, 4/9 at 4.36 Å and 2/3 at 4.85 Å", "energy_meV_per_magnetic_atom": 9.3}, {"order": "spins opposed in 2/3 of the Mn–Mn pairs at 2.47 Å, 7/9 at 4.36 Å and 2/3 at 4.85 Å", "energy_meV_per_magnetic_atom": 11.8}]}, "ground_state": {"method": "r²SCAN", "program": "dft", "energy_above_hull_meV_per_atom": 47}, "notes_on_the_results": {"notes": ["By their coarse meshes of k-points, the list's energies can be several meV off.", "Spins are opposed in 2/3 of the Mn–Mn pairs at 2.44 Å and in none at 2.56 Å.", "This is the lowest state found from 22 collinear starts. The list's distances and energies, per Mn, are from rougher runs with fewer k-points, on the structure relaxed from parallel spins. With the two compared states relaxed and with the full k-points, this state lies 48 meV per Mn below parallel spins. The list leaves out further states, from +13.6 up.", "In its magnetic order, a distortion strains the crystal by up to 0.8% and shifts atoms by up to 0.04 Å, which is averaged out in the structure that is given."]}}